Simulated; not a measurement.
{"series": "Wet etching by water, helped by F⁻, with 3 further water molecules: Si(OH)–NHSiH₃, with OH or NHSiH₃ on the centre", "what_changes": "the number of NHSiH₃ groups on the centre", "about": "These values are gathered from the members' own records, and the series may have further members that aren't given here. A pair of members is compared in the methods that have both. The methods disagree on it if two put it in opposite orders, each by more than any stated margin, and it's otherwise too close to tell if one is within that margin. Signs are counted likewise. A percentage is null where the mean size is within the margin. Agreement between methods doesn't show that they're right.", "quantities": [{"quantity": "the free-energy barrier at 25 °C, in kJ/mol, as the largest rise from the separate reactants, their complex or an intermediate", "methods_and_checks": ["Each cluster is a free molecule, whose name gives the bond that breaks after a dash, or as atoms 1 and 2 of its SMILES, and one step's rate isn't a film's etch rate. The functionals' values are def2-TZVPD single points by PySCF 2.15.1, in SMD water unless another continuum is named, on B3LYP-D4's structures, which a learned potential proposed, and with B3LYP-D4's vibrations. Any CCSD(T) is Psi4 1.11's DLPNO, with MP2's correction to the basis limit and ωB97M-V's solvation. The separate reactants are the cluster alone, and the etchant with its waters, each at 1 mol/L but for water, which is pure. Every method's barrier is along the path whose top is the lowest found by ωB97M-V, though it may start from a minimum beside that path, and every method's highest free energy is on that same path, which needn't be the lowest by the other methods. These calculations missed their check against measurements. ωB97M-V's barriers are 13 kJ/mol (17%) off on average for molecules in water, and order 49 of 53 clearly different pairs rightly, but its differences are about as far off as the measured ones are large. Against films' etch rates it's 27 kJ/mol (30%) off for Si, Ge and their compounds, and 44 (54%) too low for metals' oxides. It orders only 24 of 35 clear pairs of films rightly, and wrongly makes nitride faster than silica in dilute HF, and Ge slower than Si in H₂O₂.", "Water's own path also runs in such a bath, so a barrier above water's doesn't mean that this etchant slows the step."], "members": [{"member": "Si(OH)₃–NHSiH₃", "note": "Direct.", "ωB97M-V": 92.5, "PBE0-D3(BJ)": 91.6, "r²SCAN-D4": 82.5, "LC-ωPBE-D3(BJ)": 98.2, "ωB97M-V in C-PCM": 89.0}, {"member": "Si(NHSiH₃)₂(OH)–NHSiH₃", "note": "Associative.", "ωB97M-V": 107.5, "PBE0-D3(BJ)": 108.0, "r²SCAN-D4": 101.5, "LC-ωPBE-D3(BJ)": 108.5, "ωB97M-V in C-PCM": 105.7}], "agreement": {"margin": 4.0, "all methods": {"on_each_member's_sign": {"agree": 2, "disagree": 0}, "on_each_pair's_order": {"agree": 1, "disagree": 0}}, "PBE0-D3(BJ) against ωB97M-V": {"on_each_member's_sign": {"agree": 2, "disagree": 0}, "on_each_pair's_order": {"agree": 1, "disagree": 0}, "mean_difference": -0.2, "mean_absolute_difference_as_percent_of_the_mean_size": 0.7, "mean_absolute_difference_in_changes_between_members_as_percent_of_their_mean_size": 9.3}, "r²SCAN-D4 against ωB97M-V": {"on_each_member's_sign": {"agree": 2, "disagree": 0}, "on_each_pair's_order": {"agree": 1, "disagree": 0}, "mean_difference": -8.0, "mean_absolute_difference_as_percent_of_the_mean_size": 8.0, "mean_absolute_difference_in_changes_between_members_as_percent_of_their_mean_size": 26.7}, "LC-ωPBE-D3(BJ) against ωB97M-V": {"on_each_member's_sign": {"agree": 2, "disagree": 0}, "on_each_pair's_order": {"agree": 1, "disagree": 0}, "mean_difference": 3.35, "mean_absolute_difference_as_percent_of_the_mean_size": 3.4, "mean_absolute_difference_in_changes_between_members_as_percent_of_their_mean_size": 31.3}, "ωB97M-V in C-PCM against ωB97M-V": {"on_each_member's_sign": {"agree": 2, "disagree": 0}, "on_each_pair's_order": {"agree": 1, "disagree": 0}, "mean_difference": -2.65, "mean_absolute_difference_as_percent_of_the_mean_size": 2.6, "mean_absolute_difference_in_changes_between_members_as_percent_of_their_mean_size": 11.3}}}, {"quantity": "the path's highest free energy above the separate reactants at 25 °C, in kJ/mol", "methods_and_checks": ["Each cluster is a free molecule, whose name gives the bond that breaks after a dash, or as atoms 1 and 2 of its SMILES, and one step's rate isn't a film's etch rate. The functionals' values are def2-TZVPD single points by PySCF 2.15.1, in SMD water unless another continuum is named, on B3LYP-D4's structures, which a learned potential proposed, and with B3LYP-D4's vibrations. Any CCSD(T) is Psi4 1.11's DLPNO, with MP2's correction to the basis limit and ωB97M-V's solvation. The separate reactants are the cluster alone, and the etchant with its waters, each at 1 mol/L but for water, which is pure. Every method's barrier is along the path whose top is the lowest found by ωB97M-V, though it may start from a minimum beside that path, and every method's highest free energy is on that same path, which needn't be the lowest by the other methods. These calculations missed their check against measurements. ωB97M-V's barriers are 13 kJ/mol (17%) off on average for molecules in water, and order 49 of 53 clearly different pairs rightly, but its differences are about as far off as the measured ones are large. Against films' etch rates it's 27 kJ/mol (30%) off for Si, Ge and their compounds, and 44 (54%) too low for metals' oxides. It orders only 24 of 35 clear pairs of films rightly, and wrongly makes nitride faster than silica in dilute HF, and Ge slower than Si in H₂O₂.", "Water's own path also runs in such a bath, so a barrier above water's doesn't mean that this etchant slows the step."], "members": [{"member": "Si(OH)₃–NHSiH₃", "ωB97M-V": 92.5, "PBE0-D3(BJ)": 91.6, "r²SCAN-D4": 82.5, "LC-ωPBE-D3(BJ)": 98.2, "ωB97M-V in C-PCM": 89.0}, {"member": "Si(NHSiH₃)₂(OH)–NHSiH₃", "ωB97M-V": 107.5, "PBE0-D3(BJ)": 108.0, "r²SCAN-D4": 101.5, "LC-ωPBE-D3(BJ)": 108.5, "ωB97M-V in C-PCM": 105.7}], "agreement": {"margin": 4.0, "all methods": {"on_each_member's_sign": {"agree": 2, "disagree": 0}, "on_each_pair's_order": {"agree": 1, "disagree": 0}}, "PBE0-D3(BJ) against ωB97M-V": {"on_each_member's_sign": {"agree": 2, "disagree": 0}, "on_each_pair's_order": {"agree": 1, "disagree": 0}, "mean_difference": -0.2, "mean_absolute_difference_as_percent_of_the_mean_size": 0.7, "mean_absolute_difference_in_changes_between_members_as_percent_of_their_mean_size": 9.3}, "r²SCAN-D4 against ωB97M-V": {"on_each_member's_sign": {"agree": 2, "disagree": 0}, "on_each_pair's_order": {"agree": 1, "disagree": 0}, "mean_difference": -8.0, "mean_absolute_difference_as_percent_of_the_mean_size": 8.0, "mean_absolute_difference_in_changes_between_members_as_percent_of_their_mean_size": 26.7}, "LC-ωPBE-D3(BJ) against ωB97M-V": {"on_each_member's_sign": {"agree": 2, "disagree": 0}, "on_each_pair's_order": {"agree": 1, "disagree": 0}, "mean_difference": 3.35, "mean_absolute_difference_as_percent_of_the_mean_size": 3.4, "mean_absolute_difference_in_changes_between_members_as_percent_of_their_mean_size": 31.3}, "ωB97M-V in C-PCM against ωB97M-V": {"on_each_member's_sign": {"agree": 2, "disagree": 0}, "on_each_pair's_order": {"agree": 1, "disagree": 0}, "mean_difference": -2.65, "mean_absolute_difference_as_percent_of_the_mean_size": 2.6, "mean_absolute_difference_in_changes_between_members_as_percent_of_their_mean_size": 11.3}}}]}